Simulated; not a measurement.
{"material": "F-43m BeSe(110) on R-3m B(01-12)", "family": "junctions of semiconductors and insulators", "design": {"substrate": "B", "film": "BeSe", "fit": 1}, "method": "One abrupt interface between two stoichiometric slabs in vacuum, at 0 K, with the film strained to the substrate. Indices are on the axes of each space group's standard setting. Each crystal was relaxed beforehand in r²SCAN+rVV10 in VASP. The learned potential PET-MAD ranked its faces and endings, and with D3 chose the arrangement, and but for magnetic metals and some other magnets set the film's thinning and inner displacements and each slab's far face, which DFT holds as they are. r²SCAN+rVV10 in our DFT code (PAW, 480 eV, dipole correction) relaxed up to 6 Å on each side of the interface, and the same atoms of each slab alone, for up to three pairs of endings. The values are those of the pair with the highest work of separation less the cost of its two cuts, which is the potential's less what the bare slabs gain in DFT. Band edges are those of the unstrained bulk crystals in HSE06, plus any spin–orbit shift from r²SCAN in VASP, lined up by the atoms' potentials in each slab's middle, and followed to the interface along any field there.", "check_against_measurements": {"summary": "The valence offsets were compared with published measurements on 103 pairs, whatever face was measured, and the conduction offsets on 40, many of them derived from measured gaps. They were 0.91 and 0.93 eV off (root mean square). Half of the valence offsets were within 0.38 eV, but 19 missed by over 1 eV, and the worst by 3.9 eV. Sorted afterwards, those with a face that is said to be made neutral by a partly filled plane, or with a warning of a field, did no better than predicting no change, and those with a gap of over 6 eV were about 1.2 eV off. The work and the dipole are unchecked. About a fifth of the library was added after this comparison: most of its magnets, ordered alloys and semimetals, every crystal of over 24 atoms, and those with Pr, Nd or a noble gas.", "properties": {"valence offset": {"bar": "missed, with a mean error in a change of 0.92 eV, against a bar of 0.35 and 1.76 for predicting no change", "least_change_taken_as_resolved": "0.95 eV"}, "conduction offset": {"bar": "missed, with a mean error in a change of 0.70 eV, against a bar of 0.35 and 1.42 for predicting no change", "least_change_taken_as_resolved": "0.95 eV"}}}, "known_limit": "Our DFT code often warns that a k-mesh, which is shifted off Γ, lacks the crystal's symmetry. For 107 bulk crystals with that warning, the HSE06 gaps were within 0.1 eV of VASP's. Its effect on the slabs is untested.", "warnings": ["Nothing tests how far the two crystals would react in time, or whether this interface could be grown. Other faces, endings or oxygen contents can give very different values."], "substrate": {"formula": "B", "space_group": "R-3m", "lattice_lengths_A": [4.896, 4.896, 12.508], "face": "(01-12)", "cells_in_the_ending": 1, "outer_planes_before_relaxing": "B, B₂ at 0.4 Å, B₂ at 1.0 Å, B₂ at 1.6 Å", "hse06_gap_eV": 2.05, "r2scan_rvv10_gap_without_spin_orbit_coupling_eV": 1.59, "spin_orbit_coupling_included": false, "bare_ionisation_energy_eV": 5.42, "bare_electron_affinity_eV": 3.37}, "film": {"formula": "BeSe", "space_group": "F-43m", "lattice_lengths_A": [5.156, 5.156, 5.156], "face": "(110)", "cells_in_the_ending": 1, "outer_planes_before_relaxing": "BeSe, BeSe at 1.8 Å", "on_the_relaxed_bare_face": "each element's outermost atom lies at a depth of 0.0 Å for Se and 0.5 Å for Be", "note": "The lattice lengths are the unstrained crystal's, and the bare levels the strained film's.", "hse06_gap_eV": 3.34, "r2scan_rvv10_gap_without_spin_orbit_coupling_eV": 3.06, "spin_orbit_coupling_included": true, "bare_ionisation_energy_eV": 6.36, "bare_electron_affinity_eV": 3.03}, "fit": "4 cells of BeSe(110) on 3 of B(01-12), with [001] along [01-1-1], in 74.0 Å² and 260 atoms; the film is strained by +0.7% and −2.3% in the plane and +0.8% along its normal", "values": {"valence_offset_eV": -1.4, "conduction_offset_eV": -0.12, "work_of_separation_J_per_m2": 1.69, "shortest_distance_across_A": 1.8, "interface_dipole_eV": -0.46, "alignment": "between types I and II, as the two conduction edges are nearly level"}, "standard_errors": {}, "definitions": {"valence_offset_eV": "The film's valence edge less the substrate's.", "conduction_offset_eV": "The film's conduction edge less the substrate's.", "work_of_separation_J_per_m2": "The energy to part the interface into two relaxed slabs, with the film still strained.", "shortest_distance_across_A": "The shortest distance between an atom of the substrate and one of the film.", "interface_dipole_eV": "How far joining raises the film's levels against the substrate's, from where a common vacuum level puts them."}, "search": ["the learned potential PET-MAD, with D3's dispersion, relaxed 32 placings, and has a work of separation of 2.00 J/m² for this one", "B ends, before relaxing and in one cell of its face, in B, B₂ at 0.4 Å, B₂ at 1.0 Å, B₂ at 1.6 Å", "BeSe ends, before relaxing and in one cell of its face, in BeSe, BeSe at 1.8 Å"], "other_endings": [], "bonding": "shortest distance across 1.80 Å (Be–B, the film's atom first); contacts within 1.17 times their covalent radii and 0.7 Å of both atoms' shortest: Be–B 4.1 per nm² at 1.80–1.83 Å, Se–B 6.8 per nm² at 2.04–2.15 Å", "structure": {"cell_A": [[0.0, 5.037, 0.0], [-14.688, 0.0, 0.0], [0.0, 0.0, 48.0]], "symbols": "B B B B B B B B B B B B B B B B B B B B B B B B B B B B B B B B B B B B B B B B B B B B B B B B B B B B B B B B B B B B B B B B B B B B B B B B B B B B B B B B B B B B B B B B B B B B B B B B B B B B B B B B B B B B B B B B B B B B B B B B B B B B B B B B B B B B B B B B B B B B B B B B B B B B B B B B B B B B B B B B B B B B B B B B B B B B B B B B B B B B Be Se Be Se Be Se Be Se Be Se Be Se Be Se Be Se Be Se Be Se Be Se Be Se Be Se Be Se Be Se Be Se Be Se Be Se Be Se Be Se Be Se Be Se Be Se Be Se Be Se Be Se Be Se Be Se Be Se Be Se Be Se Be Se Be Se Be Se Be Se Be Se Be Se Be Se Be Se Be Se", "substrate_atoms": 180, "positions_from_the_learned_potential_A": [[-7.34, 2.43, 6.57], [-6.53, 3.79, 6.91], [-8.15, 3.79, 6.92], [-5.78, 2.33, 7.46], [-8.91, 2.33, 7.46], [-7.34, 1.38, 7.91], [-7.34, 4.8, 8.02], [-8.81, 3.83, 8.51], [-5.88, 3.83, 8.51], [-8.21, 2.27, 9.14], [-6.48, 2.27, 9.13], [-7.34, 3.78, 9.52], [-4.9, 4.81, 9.9], [-8.92, 1.28, 10.29], [-5.77, 1.28, 10.28], [-8.35, 4.74, 10.93], [-6.34, 4.74, 10.93], [-9.79, 3.77, 11.38], [-4.9, 2.11, 11.52], [-6.34, 1.14, 11.97], [-8.35, 1.14, 11.97], [-5.77, 4.61, 12.63], [-8.92, 4.61, 12.63], [-4.9, 1.1, 13.0], [-7.34, 2.11, 13.41], [-6.47, 3.64, 13.78], [-8.22, 3.64, 13.78], [-5.9, 2.08, 14.44], [-8.79, 2.08, 14.44], [-7.34, 1.11, 14.89], [-7.34, 4.49, 15.03], [-8.79, 3.52, 15.48], [-5.9, 3.52, 15.48], [-8.22, 1.95, 16.14], [-6.47, 1.95, 16.14], [-7.34, 3.48, 16.51], [-4.9, 4.49, 16.92], [-8.92, 0.98, 17.29], [-5.77, 0.98, 17.29], [-8.35, 4.46, 17.95], [-6.34, 4.46, 17.95], [-9.79, 3.49, 18.4], [-4.9, 1.83, 18.54], [-6.33, 0.86, 18.96], [-8.36, 0.86, 18.96], [-5.76, 4.33, 19.61], [-8.93, 4.32, 19.61], [-4.89, 0.8, 20.0], [-7.34, 1.81, 20.33], [-6.49, 3.32, 20.69], [-8.2, 3.32, 20.69], [-5.92, 1.79, 21.36], [-8.75, 1.77, 21.36], [-7.34, 0.81, 21.86], [-7.35, 4.2, 21.92], [-8.83, 3.27, 22.34], [-5.86, 3.3, 22.34], [-8.2, 1.77, 23.06], [-6.46, 1.78, 23.06], [-7.35, 3.28, 23.39], [-2.45, 2.43, 6.57], [-1.64, 3.79, 6.91], [-3.26, 3.79, 6.92], [-0.88, 2.33, 7.46], [-4.01, 2.33, 7.46], [-2.45, 1.38, 7.91], [-2.45, 4.8, 8.02], [-3.91, 3.83, 8.51], [-0.98, 3.83, 8.51], [-3.31, 2.27, 9.14], [-1.58, 2.27, 9.13], [-2.45, 3.78, 9.52], [-0.0, 4.81, 9.9], [-4.02, 1.28, 10.29], [-0.87, 1.28, 10.28], [-3.45, 4.74, 10.93], [-1.44, 4.74, 10.93], [-4.9, 3.77, 11.38], [-0.0, 2.11, 11.52], [-1.44, 1.14, 11.97], [-3.45, 1.14, 11.97], [-0.87, 4.61, 12.63], [-4.03, 4.61, 12.63], [-0.0, 1.1, 13.0], [-2.45, 2.11, 13.41], [-1.58, 3.64, 13.78], [-3.32, 3.64, 13.78], [-1.0, 2.08, 14.44], [-3.89, 2.08, 14.44], [-2.45, 1.11, 14.89], [-2.45, 4.49, 15.03], [-3.89, 3.52, 15.48], [-1.0, 3.52, 15.48], [-3.32, 1.95, 16.14], [-1.58, 1.95, 16.14], [-2.45, 3.48, 16.51], [-0.0, 4.49, 16.92], [-4.03, 0.98, 17.29], [-0.87, 0.98, 17.29], [-3.45, 4.46, 17.95], [-1.44, 4.46, 17.95], [-4.9, 3.49, 18.4], [-0.0, 1.83, 18.54], [-1.44, 0.86, 19.01], [-3.45, 0.86, 18.97], [-0.87, 4.3, 19.68], [-4.02, 4.33, 19.61], [-0.0, 0.79, 20.05], [-2.43, 1.82, 20.46], [-1.58, 3.35, 20.87], [-3.3, 3.34, 20.74], [-1.05, 1.79, 21.61], [-3.95, 1.8, 21.37], [-2.56, 0.83, 21.97], [-2.54, 4.22, 22.05], [-4.1, 3.31, 22.33], [-1.09, 3.26, 22.65], [-3.58, 1.83, 23.06], [-1.87, 1.77, 23.28], [-2.74, 3.28, 23.49], [-12.24, 2.43, 6.57], [-11.43, 3.79, 6.91], [-13.05, 3.79, 6.92], [-10.67, 2.33, 7.46], [-13.81, 2.33, 7.46], [-12.24, 1.38, 7.91], [-12.24, 4.8, 8.02], [-13.7, 3.83, 8.51], [-10.78, 3.83, 8.51], [-13.11, 2.27, 9.14], [-11.38, 2.27, 9.13], [-12.24, 3.78, 9.52], [-9.79, 4.81, 9.9], [-13.81, 1.28, 10.29], [-10.66, 1.28, 10.28], [-13.24, 4.74, 10.93], [-11.24, 4.74, 10.93], [-14.69, 3.77, 11.38], [-9.79, 2.11, 11.52], [-11.24, 1.14, 11.97], [-13.24, 1.14, 11.97], [-10.66, 4.61, 12.63], [-13.82, 4.61, 12.63], [-9.79, 1.1, 13.0], [-12.24, 2.11, 13.41], [-11.37, 3.64, 13.78], [-13.11, 3.64, 13.78], [-10.8, 2.08, 14.44], [-13.68, 2.08, 14.44], [-12.24, 1.11, 14.89], [-12.24, 4.49, 15.03], [-13.68, 3.52, 15.48], [-10.8, 3.52, 15.48], [-13.11, 1.95, 16.14], [-11.37, 1.95, 16.14], [-12.24, 3.48, 16.51], [-9.79, 4.49, 16.92], [-13.82, 0.98, 17.29], [-10.66, 0.98, 17.29], [-13.24, 4.46, 17.95], [-11.24, 4.46, 17.95], [-14.69, 3.49, 18.4], [-9.79, 1.83, 18.54], [-11.24, 0.85, 18.97], [-13.25, 0.86, 19.0], [-10.67, 4.31, 19.62], [-13.82, 4.3, 19.68], [-9.8, 0.79, 20.0], [-12.27, 1.8, 20.46], [-11.39, 3.32, 20.75], [-13.11, 3.32, 20.87], [-10.74, 1.76, 21.36], [-13.67, 1.76, 21.6], [-12.13, 0.79, 21.96], [-12.16, 4.18, 22.06], [-13.62, 3.22, 22.64], [-10.58, 3.26, 22.35], [-12.86, 1.73, 23.27], [-11.17, 1.79, 23.01], [-11.95, 3.22, 23.51], [-9.22, 2.39, 40.88], [-7.38, 3.37, 41.43], [-7.38, 4.53, 39.53], [-9.22, 0.76, 39.46], [-9.22, 2.02, 37.62], [-7.38, 3.29, 37.65], [-7.38, 4.54, 35.81], [-9.22, 0.76, 35.81], [-9.22, 2.02, 33.97], [-7.38, 3.28, 33.97], [-7.38, 4.54, 32.14], [-9.22, 0.76, 32.14], [-9.22, 2.02, 30.3], [-7.38, 3.28, 30.3], [-7.38, 4.54, 28.48], [-9.22, 0.75, 28.41], [-9.25, 2.01, 26.56], [-7.39, 3.26, 26.66], [-7.91, 4.21, 24.82], [-9.43, 0.91, 24.5], [-12.89, 2.39, 40.88], [-11.05, 3.37, 41.43], [-11.05, 4.53, 39.53], [-12.89, 0.76, 39.46], [-12.89, 2.02, 37.62], [-11.06, 3.29, 37.65], [-11.06, 4.54, 35.81], [-12.89, 0.76, 35.81], [-12.89, 2.02, 33.97], [-11.06, 3.28, 33.97], [-11.06, 4.54, 32.14], [-12.89, 0.76, 32.14], [-12.89, 2.02, 30.3], [-11.06, 3.28, 30.3], [-11.05, 4.55, 28.52], [-12.9, 0.74, 28.51], [-12.95, 2.02, 26.73], [-11.07, 3.25, 26.75], [-11.51, 4.27, 24.92], [-13.1, 0.69, 24.97], [-1.87, 2.39, 40.88], [-0.04, 3.37, 41.43], [-0.04, 4.53, 39.53], [-1.87, 0.76, 39.46], [-1.88, 2.02, 37.62], [-0.04, 3.29, 37.65], [-0.04, 4.54, 35.81], [-1.88, 0.76, 35.81], [-1.88, 2.02, 33.97], [-0.04, 3.28, 33.97], [-0.04, 4.54, 32.14], [-1.88, 0.76, 32.14], [-1.88, 2.02, 30.3], [-0.04, 3.28, 30.3], [-0.04, 4.54, 28.48], [-1.87, 0.75, 28.51], [-1.83, 2.04, 26.73], [-0.04, 3.29, 26.62], [-0.05, 4.3, 24.58], [-1.66, 0.71, 24.98], [-5.55, 2.39, 40.88], [-3.71, 3.37, 41.43], [-3.71, 4.53, 39.53], [-5.55, 0.76, 39.46], [-5.55, 2.02, 37.62], [-3.71, 3.29, 37.65], [-3.71, 4.54, 35.81], [-5.55, 0.76, 35.81], [-5.55, 2.02, 33.97], [-3.71, 3.28, 33.97], [-3.71, 4.54, 32.14], [-5.55, 0.76, 32.14], [-5.55, 2.02, 30.3], [-3.71, 3.28, 30.3], [-3.73, 4.57, 28.51], [-5.56, 0.78, 28.37], [-5.45, 2.05, 26.45], [-3.67, 3.3, 26.73], [-3.35, 4.35, 24.86], [-5.04, 1.0, 24.38]], "relaxed_positions_A": [[-7.34, 2.43, 6.57], [-6.53, 3.79, 6.91], [-8.15, 3.79, 6.92], [-5.78, 2.33, 7.46], [-8.91, 2.33, 7.46], [-7.34, 1.38, 7.91], [-7.34, 4.8, 8.02], [-8.81, 3.83, 8.51], [-5.88, 3.83, 8.51], [-8.21, 2.27, 9.14], [-6.48, 2.27, 9.13], [-7.34, 3.78, 9.52], [-4.9, 4.81, 9.9], [-8.92, 1.28, 10.29], [-5.77, 1.28, 10.28], [-8.35, 4.74, 10.93], [-6.34, 4.74, 10.93], [-9.79, 3.77, 11.38], [-4.9, 2.11, 11.52], [-6.34, 1.14, 11.97], [-8.35, 1.14, 11.97], [-5.77, 4.61, 12.63], [-8.92, 4.61, 12.63], [-4.9, 1.1, 13.0], [-7.34, 2.11, 13.41], [-6.47, 3.64, 13.78], [-8.22, 3.64, 13.78], [-5.9, 2.08, 14.44], [-8.79, 2.08, 14.44], [-7.34, 1.11, 14.89], [-7.34, 4.49, 15.03], [-8.79, 3.52, 15.48], [-5.9, 3.52, 15.48], [-8.22, 1.95, 16.14], [-6.47, 1.95, 16.14], [-7.34, 3.48, 16.51], [-4.9, 4.49, 16.92], [-8.92, 0.98, 17.29], [-5.77, 0.98, 17.29], [-8.35, 4.46, 17.95], [-6.34, 4.46, 17.95], [-9.79, 3.49, 18.4], [-4.9, 1.83, 18.54], [-6.33, 0.86, 18.98], [-8.36, 0.86, 18.99], [-5.76, 4.34, 19.63], [-8.93, 4.33, 19.63], [-4.88, 0.82, 20.01], [-7.34, 1.83, 20.39], [-6.49, 3.36, 20.74], [-8.2, 3.35, 20.74], [-5.92, 1.82, 21.4], [-8.75, 1.8, 21.41], [-7.33, 0.84, 21.91], [-7.34, 4.22, 21.98], [-8.83, 3.29, 22.4], [-5.85, 3.32, 22.39], [-8.19, 1.8, 23.12], [-6.45, 1.81, 23.1], [-7.34, 3.3, 23.46], [-2.45, 2.43, 6.57], [-1.64, 3.79, 6.91], [-3.26, 3.79, 6.92], [-0.88, 2.33, 7.46], [-4.01, 2.33, 7.46], [-2.45, 1.38, 7.91], [-2.45, 4.8, 8.02], [-3.91, 3.83, 8.51], [-0.98, 3.83, 8.51], [-3.31, 2.27, 9.14], [-1.58, 2.27, 9.13], [-2.45, 3.78, 9.52], [-0.0, 4.81, 9.9], [-4.02, 1.28, 10.29], [-0.87, 1.28, 10.28], [-3.45, 4.74, 10.93], [-1.44, 4.74, 10.93], [-4.9, 3.77, 11.38], [0.0, 2.11, 11.52], [-1.44, 1.14, 11.97], [-3.45, 1.14, 11.97], [-0.87, 4.61, 12.63], [-4.03, 4.61, 12.63], [0.0, 1.1, 13.0], [-2.45, 2.11, 13.41], [-1.58, 3.64, 13.78], [-3.32, 3.64, 13.78], [-1.0, 2.08, 14.44], [-3.89, 2.08, 14.44], [-2.45, 1.11, 14.89], [-2.45, 4.49, 15.03], [-3.89, 3.52, 15.48], [-1.0, 3.52, 15.48], [-3.32, 1.95, 16.14], [-1.58, 1.95, 16.14], [-2.45, 3.48, 16.51], [0.0, 4.49, 16.92], [-4.03, 0.98, 17.29], [-0.87, 0.98, 17.29], [-3.45, 4.46, 17.95], [-1.44, 4.46, 17.95], [-4.9, 3.49, 18.4], [0.0, 1.83, 18.54], [-1.45, 0.86, 19.01], [-3.44, 0.86, 18.98], [-0.87, 4.32, 19.68], [-4.01, 4.34, 19.62], [-0.0, 0.81, 20.04], [-2.42, 1.85, 20.51], [-1.58, 3.39, 20.89], [-3.31, 3.38, 20.78], [-1.04, 1.83, 21.65], [-3.95, 1.83, 21.4], [-2.56, 0.87, 22.01], [-2.54, 4.25, 22.08], [-4.09, 3.34, 22.38], [-1.09, 3.3, 22.67], [-3.56, 1.87, 23.11], [-1.84, 1.82, 23.31], [-2.72, 3.33, 23.56], [-12.24, 2.43, 6.57], [-11.43, 3.79, 6.91], [-13.05, 3.79, 6.92], [-10.67, 2.33, 7.46], [-13.81, 2.33, 7.46], [-12.24, 1.38, 7.91], [-12.24, 4.8, 8.02], [-13.7, 3.83, 8.51], [-10.78, 3.83, 8.51], [-13.11, 2.27, 9.14], [-11.38, 2.27, 9.13], [-12.24, 3.78, 9.52], [-9.79, 4.81, 9.9], [-13.81, 1.28, 10.29], [-10.66, 1.28, 10.28], [-13.24, 4.74, 10.93], [-11.24, 4.74, 10.93], [-14.69, 3.77, 11.38], [-9.79, 2.11, 11.52], [-11.24, 1.14, 11.97], [-13.24, 1.14, 11.97], [-10.66, 4.61, 12.63], [-13.82, 4.61, 12.63], [-9.79, 1.1, 13.0], [-12.24, 2.11, 13.41], [-11.37, 3.64, 13.78], [-13.11, 3.64, 13.78], [-10.8, 2.08, 14.44], [-13.68, 2.08, 14.44], [-12.24, 1.11, 14.89], [-12.24, 4.49, 15.03], [-13.68, 3.52, 15.48], [-10.8, 3.52, 15.48], [-13.11, 1.95, 16.14], [-11.37, 1.95, 16.14], [-12.24, 3.48, 16.51], [-9.79, 4.49, 16.92], [-13.82, 0.98, 17.29], [-10.66, 0.98, 17.29], [-13.24, 4.46, 17.95], [-11.24, 4.46, 17.95], [-14.69, 3.49, 18.4], [-9.79, 1.83, 18.54], [-11.24, 0.85, 18.97], [-13.24, 0.86, 19.01], [-10.68, 4.33, 19.62], [-13.82, 4.32, 19.68], [-9.8, 0.82, 20.01], [-12.29, 1.84, 20.48], [-11.39, 3.37, 20.76], [-13.12, 3.38, 20.9], [-10.74, 1.81, 21.36], [-13.7, 1.82, 21.63], [-12.17, 0.86, 21.98], [-12.16, 4.23, 22.08], [-13.64, 3.3, 22.68], [-10.58, 3.32, 22.37], [-12.89, 1.8, 23.29], [-11.24, 1.89, 22.98], [-11.96, 3.29, 23.55], [-9.14, 2.42, 40.98], [-7.3, 3.41, 41.53], [-7.3, 4.56, 39.63], [-9.14, 0.79, 39.56], [-9.14, 2.06, 37.72], [-7.31, 3.32, 37.75], [-7.31, 4.57, 35.91], [-9.14, 0.8, 35.91], [-9.14, 2.05, 34.07], [-7.31, 3.31, 34.07], [-7.31, 4.57, 32.24], [-9.14, 0.8, 32.24], [-9.14, 2.05, 30.4], [-7.31, 3.31, 30.4], [-7.28, 4.57, 28.57], [-9.13, 0.79, 28.53], [-9.15, 2.03, 26.65], [-7.28, 3.28, 26.78], [-7.75, 4.25, 24.94], [-9.27, 0.86, 24.69], [-12.81, 2.42, 40.98], [-10.98, 3.41, 41.53], [-10.98, 4.56, 39.63], [-12.81, 0.79, 39.56], [-12.81, 2.06, 37.72], [-10.98, 3.32, 37.75], [-10.98, 4.57, 35.91], [-12.81, 0.8, 35.91], [-12.81, 2.05, 34.07], [-10.98, 3.31, 34.07], [-10.98, 4.57, 32.24], [-12.81, 0.8, 32.24], [-12.81, 2.05, 30.4], [-10.98, 3.31, 30.4], [-10.96, 4.58, 28.59], [-12.81, 0.79, 28.59], [-12.86, 2.07, 26.8], [-10.98, 3.29, 26.81], [-11.42, 4.33, 24.96], [-13.04, 0.74, 25.03], [-1.8, 2.42, 40.98], [0.04, 3.41, 41.53], [0.04, 4.56, 39.63], [-1.8, 0.79, 39.56], [-1.8, 2.06, 37.72], [0.04, 3.32, 37.75], [0.04, 4.57, 35.91], [-1.8, 0.8, 35.91], [-1.8, 2.05, 34.07], [0.04, 3.31, 34.07], [0.04, 4.57, 32.24], [-1.8, 0.8, 32.24], [-1.8, 2.05, 30.4], [0.04, 3.31, 30.4], [0.04, 4.59, 28.57], [-1.78, 0.79, 28.6], [-1.73, 2.08, 26.81], [0.05, 3.34, 26.71], [0.0, 4.33, 24.63], [-1.58, 0.77, 25.04], [-5.47, 2.42, 40.98], [-3.63, 3.41, 41.53], [-3.63, 4.56, 39.63], [-5.47, 0.79, 39.56], [-5.47, 2.06, 37.72], [-3.63, 3.32, 37.75], [-3.63, 4.57, 35.91], [-5.47, 0.8, 35.91], [-5.47, 2.05, 34.07], [-3.63, 3.31, 34.07], [-3.63, 4.57, 32.24], [-5.47, 0.8, 32.24], [-5.47, 2.05, 30.4], [-3.63, 3.31, 30.4], [-3.64, 4.6, 28.6], [-5.46, 0.82, 28.48], [-5.35, 2.09, 26.52], [-3.58, 3.33, 26.82], [-3.23, 4.36, 24.96], [-5.02, 1.03, 24.45]], "largest_force_eV_per_A": 0.057}, "run_times": ["structure search with the learned potential PET-MAD and D3 (260 atoms): 497 s on 16 vCPUs (Intel Xeon).", "r²SCAN+rVV10 potentials and edges of a bulk crystal in our DFT code, 2 runs (2 to 12 atoms): 4 to 5 s each on 16 vCPUs (AMD EPYC, Intel Xeon).", "HSE06 band edges of a bulk crystal in our DFT code, 2 runs (2 to 12 atoms): 7 to 9 s each on 16 vCPUs (AMD EPYC, Intel Xeon).", "r²SCAN+rVV10 relaxation of a slab in our DFT code, 3 runs (80 to 260 atoms): 78 to 1,122 s each on 16 vCPUs (AMD EPYC).", "r²SCAN+rVV10 single point of a slab in our DFT code, 3 runs (80 to 260 atoms): 30 to 236 s each on 16 vCPUs (AMD EPYC)."]}